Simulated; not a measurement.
{"series": "Thermal ALD from Rh(cod)Cp and H2", "what_changes": "the film or its face", "about": "These values are gathered from the members' own records, and the series may have further members that aren't given here. A pair of members is compared in the methods that have both. The methods disagree on it if two put it in opposite orders, each by more than any stated margin, and it's otherwise too close to tell if one is within that margin. Signs are counted likewise. A percentage is null where the mean size is within the margin. Agreement between methods doesn't show that they're right.", "quantities": [{"quantity": "the lowest temperature at which the film grows, limited or not, in K", "methods_and_checks": ["Our own mean-field simulations of thermal ALD on one face of the film, every 25 °C from 50 to 650 °C, with rate constants from plane-wave DFT: rev-vdW-DF2's structures and vibrations, and each functional's single points. Doses are 10 Pa of the precursor for 2 s and 100 Pa of each co-reactant for 10 s. optB88-vdW is close kin to rev-vdW-DF2, and RPBE has no dispersion, which can give a molecule a false barrier to landing. The model has only the film's own surface and buries free carbon only where a quantity says so, so it can miss the decomposition that ends a real window. It assumes that by-products never return, so that an uphill cycle can run, that a dose of Si or B limits itself, and that just one layer of a compound film can react in a cycle, and mixes freely. It also assumes that H and a co-reactant's own species don't crowd the precursor's, though in DFT's layers they do. Many windows rest on that, so a note gives rev-vdW-DF2's value with shared crowding where it differs. Each cycle has its own list of steps, whose choice can change a carbon-bearing precursor's growth hundreds of times, and decide whether there is any. A full layer can jam, since a step's products need their whole size in it, which can give a false lack of growth. Growth can be very sensitive to those sizes: making one residue 7% smaller cut one cycle's a hundredfold, and giving fragments that differ only in H their own sizes, in place of one, moved some onsets by over 200 K, in several functionals alike. Growth counts as the film's where it's near its composition, the precursor doesn't go on depositing with its residues, and no one foreign solid stays favoured, with over one atom a nm² of its foreign elements on the face, through all the doses (in unlimited growth, the precursor's) of the last cycle, or of most of the last ones where they swing. One usually is after some dose, so a real film may be impure. Growth doesn't count as self-limited where a longer dose of the precursor, or of a co-reactant with Al or Zn, was found to raise the deposit steeply, to several layers. All four functionals put every checked deposition from a halide, a carbonyl or RuO4 too far uphill, by about half of its enthalpy's mean size, so a lack of growth, or etching, may be false even where they agree. This model missed our pass mark against published processes (70% of each outcome right, and temperatures within 50 K, better than guessing their median and 75% in order). So did an earlier version, whose cases guided its changes. It ran at its own doses, on flat faces, and is fitted to no case, but wasn't built blind to any. Growth counted, self-limited or not, at any temperature that the paper tried, unless one foreign solid stayed favoured. The figures are rev-vdW-DF2's. Its new cases are too few for a pass. Of 6 processes that grew the metal, it grew it in 3, but all of those are just old cases with one more dose. In 6 that grew an oxide or a nitride, it grew no metal, but nothing else either. For 7 precursors, its temperatures of decomposition were a mean 219 K from the published ones (42% of the absolute temperature; +162 K with its sign), or 120 K (23%; +40 K) if their carbon can become graphite, against 85 K for guessing their median. Many of the published ones are only upper bounds, and one is disputed. On the old cases, which are no test of the changes, it grew the metal in 19 of the 24 that did (RPBE in 4, and rev-vdW-DF2 in 2 if every adsorbate crowds every other), and wrongly in 3 of the 11 that didn't. It was off by 78 K (16%; +58 K) in 18 lowest reported temperatures of growth, against 47 K for guessing, and by 267 K (50%; +255 K) in 8 of decomposition, or 126 K (24%; +37 K) with graphite, against 86 K. Temperatures outside 50 to 650 °C count as those ends, and without graphite 9 of the 15 precursors didn't decompose below 650 °C. Most of the processes that grew the metal burn the ligands of Ru, Rh or Ir, and none confirms the model's growth from a chloride, or of a silicide or an aluminide. The model also missed our pass mark on published processes for Co, Cu, Ni, Pt, W and four nitrides, with no silicide or aluminide among them. They were listed beforehand, but the model was then changed after runs on closely related cycles, and a few weren't calculated. In rev-vdW-DF2 it grew the metal in 13 of 15 that did (7 if every adsorbate crowds every other, and 4 in RPBE), though two of those were only a Cu precursor's own decomposition. The count stayed at 13 until more of nitrogen's steps were added, which made it 14, but that came after these results had been seen, so the gain is no test. It grew the metal in just 2 of 12 more that had been set aside as poorer tests. It grew a conducting nitride in 2 of 10 that did, and only from 450 °C. Of 28 that gave an oxide, another nitride or nothing, it wrongly grew the conductor in 11 (4 with that crowding), and nothing in 14. With O₂ or O₃ as the only co-reactant, all 12 processes of Co, Cu, Ni and W really gave oxides, but it gave the metal in 7. It was off by a mean 122 K (23% of the absolute temperature; +89 K with its sign) in 11 lowest reported temperatures of growth, most of all on the nitrides, against 79 K for guessing their median. In 11 temperatures of decomposition, many only bounds and none on Cu or Ni, it was off by 264 K (51%; +264 K), or 135 K (26%; +84 K) with graphite, against 66 K. Those figures count as 650 °C the 2 that didn't grow below that, and the 7 that didn't decompose (1 with graphite)."], "members": [{"member": "Rh(100)", "note": "None up to 923 K in rev-vdW-DF2, optB88-vdW and RPBE. The cycles already deposit from 523 K in optB88-vdW (solid C), and only the favouring of that solid keeps this from counting. How much of it would form wasn't calculated. The precursor's carbon has no sink in the model's main runs, so any that stays shuts the face, and limits the growth by assumption. A lack of deposition by the precursor alone, or a window's upper end, is therefore no sign that it's stable. In the other limit, if its carbon can also become graphite with no barrier, which may be too easy, the precursor alone first goes on depositing at 275 °C in rev-vdW-DF2. Only bare C atoms and chains become graphite, so any other fragments can jam the face, and delay that by over 100 K.", "r²SCAN+rVV10": 573.0}, {"member": "Rh(111)", "note": "None up to 923 K in RPBE. With shared crowding, 623 K. The cycles already deposit from 498 K in rev-vdW-DF2 (solid C), 473 K in r²SCAN+rVV10 (solid C) and 498 K in optB88-vdW (solid C), and only the favouring of that solid keeps this from counting. How much of it would form wasn't calculated. At 350 °C rev-vdW-DF2 favours solid C after Rh(cod)Cp, by 1.00 eV an atom. The model keeps such atoms on top, for another dose to remove, so a real film may be less pure, or that solid. The precursor's carbon has no sink in the model's main runs, so any that stays shuts the face, and limits the growth by assumption. A lack of deposition by the precursor alone, or a window's upper end, is therefore no sign that it's stable. In the other limit, if its carbon can also become graphite with no barrier, which may be too easy, the precursor alone first goes on depositing at 375 °C in rev-vdW-DF2. Only bare C atoms and chains become graphite, so any other fragments can jam the face, and delay that by over 100 K. At 175 to 225 °C in r²SCAN+rVV10 the cycles don't settle, but swing, and their mean is given. Such swings need the model's uniform layer, and may not be real.", "rev-vdW-DF2": 573.0, "r²SCAN+rVV10": 498.0, "optB88-vdW": 598.0}, {"member": "Rh(211)", "note": "None up to 923 K in RPBE. With shared crowding, none. The cycles already deposit from 573 K in rev-vdW-DF2 (solid C), and only the favouring of that solid keeps this from counting. How much of it would form wasn't calculated. At 375 °C rev-vdW-DF2 favours solid C after Rh(cod)Cp, by 1.00 eV an atom. The model keeps such atoms on top, for another dose to remove, so a real film may be less pure, or that solid. In the model all sites are alike, and each fragment and top has the best place that was found, so on this face every site can act as the step's edge, and the terraces have no paths of their own. As the precursor lands, a ligand already lets go of much of its hold on the metal, so its binding includes that, and its first barriers aren't those of the whole molecule. Whether a search finds such a form is partly chance, and can make similar precursors' binding differ by over 2 eV. The precursor's carbon has no sink in the model's main runs, so any that stays shuts the face, and limits the growth by assumption. A lack of deposition by the precursor alone, or a window's upper end, is therefore no sign that it's stable. In the other limit, if its carbon can also become graphite with no barrier, which may be too easy, the precursor alone first goes on depositing at 300 °C in rev-vdW-DF2. Only bare C atoms and chains become graphite, so any other fragments can jam the face, and delay that by over 100 K. At 325 °C in rev-vdW-DF2; 300 °C in optB88-vdW the cycles don't settle, but swing, and their mean is given. Such swings need the model's uniform layer, and may not be real.", "rev-vdW-DF2": 623.0, "r²SCAN+rVV10": 598.0, "optB88-vdW": 573.0}], "agreement": {"margin": 25.0, "all methods": {"on_each_member's_sign": {"agree": 2, "disagree": 0}, "on_each_pair's_order": {"agree": 0, "disagree": 0, "too_close_to_tell": 1}}, "rev-vdW-DF2 against r²SCAN+rVV10": {"on_each_member's_sign": {"agree": 2, "disagree": 0}, "on_each_pair's_order": {"agree": 1, "disagree": 0}, "mean_difference": 50.0, "mean_absolute_difference_as_percent_of_the_mean_size": 9.1, "mean_absolute_difference_in_changes_between_members_as_percent_of_their_mean_size": 50.0}, "optB88-vdW against r²SCAN+rVV10": {"on_each_member's_sign": {"agree": 2, "disagree": 0}, "on_each_pair's_order": {"agree": 0, "disagree": 0, "too_close_to_tell": 1}, "mean_difference": 37.5, "mean_absolute_difference_as_percent_of_the_mean_size": 11.4, "mean_absolute_difference_in_changes_between_members_as_percent_of_their_mean_size": 125.0}}}, {"quantity": "the lowest temperature at which one dose of the precursor by itself leaves a C atom a nm² in broken ligands, in K", "methods_and_checks": ["Our own mean-field simulations of thermal ALD on one face of the film, every 25 °C from 50 to 650 °C, with rate constants from plane-wave DFT: rev-vdW-DF2's structures and vibrations, and each functional's single points. Doses are 10 Pa of the precursor for 2 s and 100 Pa of each co-reactant for 10 s. optB88-vdW is close kin to rev-vdW-DF2, and RPBE has no dispersion, which can give a molecule a false barrier to landing. The model has only the film's own surface and buries free carbon only where a quantity says so, so it can miss the decomposition that ends a real window. It assumes that by-products never return, so that an uphill cycle can run, that a dose of Si or B limits itself, and that just one layer of a compound film can react in a cycle, and mixes freely. It also assumes that H and a co-reactant's own species don't crowd the precursor's, though in DFT's layers they do. Many windows rest on that, so a note gives rev-vdW-DF2's value with shared crowding where it differs. Each cycle has its own list of steps, whose choice can change a carbon-bearing precursor's growth hundreds of times, and decide whether there is any. A full layer can jam, since a step's products need their whole size in it, which can give a false lack of growth. Growth can be very sensitive to those sizes: making one residue 7% smaller cut one cycle's a hundredfold, and giving fragments that differ only in H their own sizes, in place of one, moved some onsets by over 200 K, in several functionals alike. Growth counts as the film's where it's near its composition, the precursor doesn't go on depositing with its residues, and no one foreign solid stays favoured, with over one atom a nm² of its foreign elements on the face, through all the doses (in unlimited growth, the precursor's) of the last cycle, or of most of the last ones where they swing. One usually is after some dose, so a real film may be impure. Growth doesn't count as self-limited where a longer dose of the precursor, or of a co-reactant with Al or Zn, was found to raise the deposit steeply, to several layers. All four functionals put every checked deposition from a halide, a carbonyl or RuO4 too far uphill, by about half of its enthalpy's mean size, so a lack of growth, or etching, may be false even where they agree. This model missed our pass mark against published processes (70% of each outcome right, and temperatures within 50 K, better than guessing their median and 75% in order). So did an earlier version, whose cases guided its changes. It ran at its own doses, on flat faces, and is fitted to no case, but wasn't built blind to any. Growth counted, self-limited or not, at any temperature that the paper tried, unless one foreign solid stayed favoured. The figures are rev-vdW-DF2's. Its new cases are too few for a pass. Of 6 processes that grew the metal, it grew it in 3, but all of those are just old cases with one more dose. In 6 that grew an oxide or a nitride, it grew no metal, but nothing else either. For 7 precursors, its temperatures of decomposition were a mean 219 K from the published ones (42% of the absolute temperature; +162 K with its sign), or 120 K (23%; +40 K) if their carbon can become graphite, against 85 K for guessing their median. Many of the published ones are only upper bounds, and one is disputed. On the old cases, which are no test of the changes, it grew the metal in 19 of the 24 that did (RPBE in 4, and rev-vdW-DF2 in 2 if every adsorbate crowds every other), and wrongly in 3 of the 11 that didn't. It was off by 78 K (16%; +58 K) in 18 lowest reported temperatures of growth, against 47 K for guessing, and by 267 K (50%; +255 K) in 8 of decomposition, or 126 K (24%; +37 K) with graphite, against 86 K. Temperatures outside 50 to 650 °C count as those ends, and without graphite 9 of the 15 precursors didn't decompose below 650 °C. Most of the processes that grew the metal burn the ligands of Ru, Rh or Ir, and none confirms the model's growth from a chloride, or of a silicide or an aluminide. The model also missed our pass mark on published processes for Co, Cu, Ni, Pt, W and four nitrides, with no silicide or aluminide among them. They were listed beforehand, but the model was then changed after runs on closely related cycles, and a few weren't calculated. In rev-vdW-DF2 it grew the metal in 13 of 15 that did (7 if every adsorbate crowds every other, and 4 in RPBE), though two of those were only a Cu precursor's own decomposition. The count stayed at 13 until more of nitrogen's steps were added, which made it 14, but that came after these results had been seen, so the gain is no test. It grew the metal in just 2 of 12 more that had been set aside as poorer tests. It grew a conducting nitride in 2 of 10 that did, and only from 450 °C. Of 28 that gave an oxide, another nitride or nothing, it wrongly grew the conductor in 11 (4 with that crowding), and nothing in 14. With O₂ or O₃ as the only co-reactant, all 12 processes of Co, Cu, Ni and W really gave oxides, but it gave the metal in 7. It was off by a mean 122 K (23% of the absolute temperature; +89 K with its sign) in 11 lowest reported temperatures of growth, most of all on the nitrides, against 79 K for guessing their median. In 11 temperatures of decomposition, many only bounds and none on Cu or Ni, it was off by 264 K (51%; +264 K), or 135 K (26%; +84 K) with graphite, against 66 K. Those figures count as 650 °C the 2 that didn't grow below that, and the 7 that didn't decompose (1 with graphite)."], "members": [{"member": "Rh(100)", "note": "None up to 923 K in RPBE. Perhaps lower in rev-vdW-DF2, r²SCAN+rVV10 and optB88-vdW. The precursor's carbon has no sink in the model's main runs, so any that stays shuts the face, and limits the growth by assumption. A lack of deposition by the precursor alone, or a window's upper end, is therefore no sign that it's stable. In the other limit, if its carbon can also become graphite with no barrier, which may be too easy, the precursor alone first goes on depositing at 275 °C in rev-vdW-DF2. Only bare C atoms and chains become graphite, so any other fragments can jam the face, and delay that by over 100 K.", "rev-vdW-DF2": 323.0, "r²SCAN+rVV10": 323.0, "optB88-vdW": 323.0}, {"member": "Rh(111)", "note": "None up to 923 K in RPBE. Perhaps lower in rev-vdW-DF2, r²SCAN+rVV10 and optB88-vdW. The precursor's carbon has no sink in the model's main runs, so any that stays shuts the face, and limits the growth by assumption. A lack of deposition by the precursor alone, or a window's upper end, is therefore no sign that it's stable. In the other limit, if its carbon can also become graphite with no barrier, which may be too easy, the precursor alone first goes on depositing at 375 °C in rev-vdW-DF2. Only bare C atoms and chains become graphite, so any other fragments can jam the face, and delay that by over 100 K.", "rev-vdW-DF2": 323.0, "r²SCAN+rVV10": 323.0, "optB88-vdW": 323.0}, {"member": "Rh(211)", "note": "None up to 923 K in RPBE. Perhaps lower in rev-vdW-DF2, r²SCAN+rVV10 and optB88-vdW. In the model all sites are alike, and each fragment and top has the best place that was found, so on this face every site can act as the step's edge, and the terraces have no paths of their own. As the precursor lands, a ligand already lets go of much of its hold on the metal, so its binding includes that, and its first barriers aren't those of the whole molecule. Whether a search finds such a form is partly chance, and can make similar precursors' binding differ by over 2 eV. The precursor's carbon has no sink in the model's main runs, so any that stays shuts the face, and limits the growth by assumption. A lack of deposition by the precursor alone, or a window's upper end, is therefore no sign that it's stable. In the other limit, if its carbon can also become graphite with no barrier, which may be too easy, the precursor alone first goes on depositing at 300 °C in rev-vdW-DF2. Only bare C atoms and chains become graphite, so any other fragments can jam the face, and delay that by over 100 K.", "rev-vdW-DF2": 323.0, "r²SCAN+rVV10": 323.0, "optB88-vdW": 323.0}], "agreement": {"margin": 25.0, "all methods": {"on_each_member's_sign": {"agree": 3, "disagree": 0}, "on_each_pair's_order": {"agree": 0, "disagree": 0, "too_close_to_tell": 3}}, "r²SCAN+rVV10 against rev-vdW-DF2": {"on_each_member's_sign": {"agree": 3, "disagree": 0}, "on_each_pair's_order": {"agree": 0, "disagree": 0, "too_close_to_tell": 3}, "mean_difference": 0.0, "mean_absolute_difference_as_percent_of_the_mean_size": 0.0, "mean_absolute_difference_in_changes_between_members_as_percent_of_their_mean_size": null}, "optB88-vdW against rev-vdW-DF2": {"on_each_member's_sign": {"agree": 3, "disagree": 0}, "on_each_pair's_order": {"agree": 0, "disagree": 0, "too_close_to_tell": 3}, "mean_difference": 0.0, "mean_absolute_difference_as_percent_of_the_mean_size": 0.0, "mean_absolute_difference_in_changes_between_members_as_percent_of_their_mean_size": null}}}, {"quantity": "the lowest temperature at which the precursor by itself goes on depositing if its carbon can also become graphite with no barrier, in K", "methods_and_checks": ["Our own mean-field simulations of thermal ALD on one face of the film, every 25 °C from 50 to 650 °C, with rate constants from plane-wave DFT: rev-vdW-DF2's structures and vibrations, and each functional's single points. Doses are 10 Pa of the precursor for 2 s and 100 Pa of each co-reactant for 10 s. optB88-vdW is close kin to rev-vdW-DF2, and RPBE has no dispersion, which can give a molecule a false barrier to landing. The model has only the film's own surface and buries free carbon only where a quantity says so, so it can miss the decomposition that ends a real window. It assumes that by-products never return, so that an uphill cycle can run, that a dose of Si or B limits itself, and that just one layer of a compound film can react in a cycle, and mixes freely. It also assumes that H and a co-reactant's own species don't crowd the precursor's, though in DFT's layers they do. Many windows rest on that, so a note gives rev-vdW-DF2's value with shared crowding where it differs. Each cycle has its own list of steps, whose choice can change a carbon-bearing precursor's growth hundreds of times, and decide whether there is any. A full layer can jam, since a step's products need their whole size in it, which can give a false lack of growth. Growth can be very sensitive to those sizes: making one residue 7% smaller cut one cycle's a hundredfold, and giving fragments that differ only in H their own sizes, in place of one, moved some onsets by over 200 K, in several functionals alike. Growth counts as the film's where it's near its composition, the precursor doesn't go on depositing with its residues, and no one foreign solid stays favoured, with over one atom a nm² of its foreign elements on the face, through all the doses (in unlimited growth, the precursor's) of the last cycle, or of most of the last ones where they swing. One usually is after some dose, so a real film may be impure. Growth doesn't count as self-limited where a longer dose of the precursor, or of a co-reactant with Al or Zn, was found to raise the deposit steeply, to several layers. All four functionals put every checked deposition from a halide, a carbonyl or RuO4 too far uphill, by about half of its enthalpy's mean size, so a lack of growth, or etching, may be false even where they agree. This model missed our pass mark against published processes (70% of each outcome right, and temperatures within 50 K, better than guessing their median and 75% in order). So did an earlier version, whose cases guided its changes. It ran at its own doses, on flat faces, and is fitted to no case, but wasn't built blind to any. Growth counted, self-limited or not, at any temperature that the paper tried, unless one foreign solid stayed favoured. The figures are rev-vdW-DF2's. Its new cases are too few for a pass. Of 6 processes that grew the metal, it grew it in 3, but all of those are just old cases with one more dose. In 6 that grew an oxide or a nitride, it grew no metal, but nothing else either. For 7 precursors, its temperatures of decomposition were a mean 219 K from the published ones (42% of the absolute temperature; +162 K with its sign), or 120 K (23%; +40 K) if their carbon can become graphite, against 85 K for guessing their median. Many of the published ones are only upper bounds, and one is disputed. On the old cases, which are no test of the changes, it grew the metal in 19 of the 24 that did (RPBE in 4, and rev-vdW-DF2 in 2 if every adsorbate crowds every other), and wrongly in 3 of the 11 that didn't. It was off by 78 K (16%; +58 K) in 18 lowest reported temperatures of growth, against 47 K for guessing, and by 267 K (50%; +255 K) in 8 of decomposition, or 126 K (24%; +37 K) with graphite, against 86 K. Temperatures outside 50 to 650 °C count as those ends, and without graphite 9 of the 15 precursors didn't decompose below 650 °C. Most of the processes that grew the metal burn the ligands of Ru, Rh or Ir, and none confirms the model's growth from a chloride, or of a silicide or an aluminide. The model also missed our pass mark on published processes for Co, Cu, Ni, Pt, W and four nitrides, with no silicide or aluminide among them. They were listed beforehand, but the model was then changed after runs on closely related cycles, and a few weren't calculated. In rev-vdW-DF2 it grew the metal in 13 of 15 that did (7 if every adsorbate crowds every other, and 4 in RPBE), though two of those were only a Cu precursor's own decomposition. The count stayed at 13 until more of nitrogen's steps were added, which made it 14, but that came after these results had been seen, so the gain is no test. It grew the metal in just 2 of 12 more that had been set aside as poorer tests. It grew a conducting nitride in 2 of 10 that did, and only from 450 °C. Of 28 that gave an oxide, another nitride or nothing, it wrongly grew the conductor in 11 (4 with that crowding), and nothing in 14. With O₂ or O₃ as the only co-reactant, all 12 processes of Co, Cu, Ni and W really gave oxides, but it gave the metal in 7. It was off by a mean 122 K (23% of the absolute temperature; +89 K with its sign) in 11 lowest reported temperatures of growth, most of all on the nitrides, against 79 K for guessing their median. In 11 temperatures of decomposition, many only bounds and none on Cu or Ni, it was off by 264 K (51%; +264 K), or 135 K (26%; +84 K) with graphite, against 66 K. Those figures count as 650 °C the 2 that didn't grow below that, and the 7 that didn't decompose (1 with graphite)."], "members": [{"member": "Rh(100)", "note": "No temperature can be given in RPBE. The precursor's carbon has no sink in the model's main runs, so any that stays shuts the face, and limits the growth by assumption. A lack of deposition by the precursor alone, or a window's upper end, is therefore no sign that it's stable. In the other limit, if its carbon can also become graphite with no barrier, which may be too easy, the precursor alone first goes on depositing at 275 °C in rev-vdW-DF2. Only bare C atoms and chains become graphite, so any other fragments can jam the face, and delay that by over 100 K.", "rev-vdW-DF2": 548.0, "r²SCAN+rVV10": 598.0, "optB88-vdW": 573.0}, {"member": "Rh(111)", "note": "No temperature can be given in RPBE. The precursor's carbon has no sink in the model's main runs, so any that stays shuts the face, and limits the growth by assumption. A lack of deposition by the precursor alone, or a window's upper end, is therefore no sign that it's stable. In the other limit, if its carbon can also become graphite with no barrier, which may be too easy, the precursor alone first goes on depositing at 375 °C in rev-vdW-DF2. Only bare C atoms and chains become graphite, so any other fragments can jam the face, and delay that by over 100 K.", "rev-vdW-DF2": 648.0, "r²SCAN+rVV10": 673.0, "optB88-vdW": 673.0}, {"member": "Rh(211)", "note": "No temperature can be given in RPBE. With shared crowding, 598 K. In the model all sites are alike, and each fragment and top has the best place that was found, so on this face every site can act as the step's edge, and the terraces have no paths of their own. As the precursor lands, a ligand already lets go of much of its hold on the metal, so its binding includes that, and its first barriers aren't those of the whole molecule. Whether a search finds such a form is partly chance, and can make similar precursors' binding differ by over 2 eV. The precursor's carbon has no sink in the model's main runs, so any that stays shuts the face, and limits the growth by assumption. A lack of deposition by the precursor alone, or a window's upper end, is therefore no sign that it's stable. In the other limit, if its carbon can also become graphite with no barrier, which may be too easy, the precursor alone first goes on depositing at 300 °C in rev-vdW-DF2. Only bare C atoms and chains become graphite, so any other fragments can jam the face, and delay that by over 100 K.", "rev-vdW-DF2": 573.0, "r²SCAN+rVV10": 623.0, "optB88-vdW": 598.0}], "agreement": {"margin": 25.0, "all methods": {"on_each_member's_sign": {"agree": 3, "disagree": 0}, "on_each_pair's_order": {"agree": 2, "disagree": 0, "too_close_to_tell": 1}}, "r²SCAN+rVV10 against rev-vdW-DF2": {"on_each_member's_sign": {"agree": 3, "disagree": 0}, "on_each_pair's_order": {"agree": 2, "disagree": 0, "too_close_to_tell": 1}, "mean_difference": 41.7, "mean_absolute_difference_as_percent_of_the_mean_size": 7.1, "mean_absolute_difference_in_changes_between_members_as_percent_of_their_mean_size": 25.0}, "optB88-vdW against rev-vdW-DF2": {"on_each_member's_sign": {"agree": 3, "disagree": 0}, "on_each_pair's_order": {"agree": 2, "disagree": 0, "too_close_to_tell": 1}, "mean_difference": 25.0, "mean_absolute_difference_as_percent_of_the_mean_size": 4.2, "mean_absolute_difference_in_changes_between_members_as_percent_of_their_mean_size": 0.0}}}, {"quantity": "the width of the film's window of self-limited growth up to 400 °C, in K (25 for each temperature in it)", "methods_and_checks": ["Our own mean-field simulations of thermal ALD on one face of the film, every 25 °C from 50 to 650 °C, with rate constants from plane-wave DFT: rev-vdW-DF2's structures and vibrations, and each functional's single points. Doses are 10 Pa of the precursor for 2 s and 100 Pa of each co-reactant for 10 s. optB88-vdW is close kin to rev-vdW-DF2, and RPBE has no dispersion, which can give a molecule a false barrier to landing. The model has only the film's own surface and buries free carbon only where a quantity says so, so it can miss the decomposition that ends a real window. It assumes that by-products never return, so that an uphill cycle can run, that a dose of Si or B limits itself, and that just one layer of a compound film can react in a cycle, and mixes freely. It also assumes that H and a co-reactant's own species don't crowd the precursor's, though in DFT's layers they do. Many windows rest on that, so a note gives rev-vdW-DF2's value with shared crowding where it differs. Each cycle has its own list of steps, whose choice can change a carbon-bearing precursor's growth hundreds of times, and decide whether there is any. A full layer can jam, since a step's products need their whole size in it, which can give a false lack of growth. Growth can be very sensitive to those sizes: making one residue 7% smaller cut one cycle's a hundredfold, and giving fragments that differ only in H their own sizes, in place of one, moved some onsets by over 200 K, in several functionals alike. Growth counts as the film's where it's near its composition, the precursor doesn't go on depositing with its residues, and no one foreign solid stays favoured, with over one atom a nm² of its foreign elements on the face, through all the doses (in unlimited growth, the precursor's) of the last cycle, or of most of the last ones where they swing. One usually is after some dose, so a real film may be impure. Growth doesn't count as self-limited where a longer dose of the precursor, or of a co-reactant with Al or Zn, was found to raise the deposit steeply, to several layers. All four functionals put every checked deposition from a halide, a carbonyl or RuO4 too far uphill, by about half of its enthalpy's mean size, so a lack of growth, or etching, may be false even where they agree. This model missed our pass mark against published processes (70% of each outcome right, and temperatures within 50 K, better than guessing their median and 75% in order). So did an earlier version, whose cases guided its changes. It ran at its own doses, on flat faces, and is fitted to no case, but wasn't built blind to any. Growth counted, self-limited or not, at any temperature that the paper tried, unless one foreign solid stayed favoured. The figures are rev-vdW-DF2's. Its new cases are too few for a pass. Of 6 processes that grew the metal, it grew it in 3, but all of those are just old cases with one more dose. In 6 that grew an oxide or a nitride, it grew no metal, but nothing else either. For 7 precursors, its temperatures of decomposition were a mean 219 K from the published ones (42% of the absolute temperature; +162 K with its sign), or 120 K (23%; +40 K) if their carbon can become graphite, against 85 K for guessing their median. Many of the published ones are only upper bounds, and one is disputed. On the old cases, which are no test of the changes, it grew the metal in 19 of the 24 that did (RPBE in 4, and rev-vdW-DF2 in 2 if every adsorbate crowds every other), and wrongly in 3 of the 11 that didn't. It was off by 78 K (16%; +58 K) in 18 lowest reported temperatures of growth, against 47 K for guessing, and by 267 K (50%; +255 K) in 8 of decomposition, or 126 K (24%; +37 K) with graphite, against 86 K. Temperatures outside 50 to 650 °C count as those ends, and without graphite 9 of the 15 precursors didn't decompose below 650 °C. Most of the processes that grew the metal burn the ligands of Ru, Rh or Ir, and none confirms the model's growth from a chloride, or of a silicide or an aluminide. The model also missed our pass mark on published processes for Co, Cu, Ni, Pt, W and four nitrides, with no silicide or aluminide among them. They were listed beforehand, but the model was then changed after runs on closely related cycles, and a few weren't calculated. In rev-vdW-DF2 it grew the metal in 13 of 15 that did (7 if every adsorbate crowds every other, and 4 in RPBE), though two of those were only a Cu precursor's own decomposition. The count stayed at 13 until more of nitrogen's steps were added, which made it 14, but that came after these results had been seen, so the gain is no test. It grew the metal in just 2 of 12 more that had been set aside as poorer tests. It grew a conducting nitride in 2 of 10 that did, and only from 450 °C. Of 28 that gave an oxide, another nitride or nothing, it wrongly grew the conductor in 11 (4 with that crowding), and nothing in 14. With O₂ or O₃ as the only co-reactant, all 12 processes of Co, Cu, Ni and W really gave oxides, but it gave the metal in 7. It was off by a mean 122 K (23% of the absolute temperature; +89 K with its sign) in 11 lowest reported temperatures of growth, most of all on the nitrides, against 79 K for guessing their median. In 11 temperatures of decomposition, many only bounds and none on Cu or Ni, it was off by 264 K (51%; +264 K), or 135 K (26%; +84 K) with graphite, against 66 K. Those figures count as 650 °C the 2 that didn't grow below that, and the 7 that didn't decompose (1 with graphite)."], "members": [{"member": "Rh(100)", "note": "The precursor's carbon has no sink in the model's main runs, so any that stays shuts the face, and limits the growth by assumption. A lack of deposition by the precursor alone, or a window's upper end, is therefore no sign that it's stable. In the other limit, if its carbon can also become graphite with no barrier, which may be too easy, the precursor alone first goes on depositing at 275 °C in rev-vdW-DF2. Only bare C atoms and chains become graphite, so any other fragments can jam the face, and delay that by over 100 K.", "rev-vdW-DF2": 0.0, "r²SCAN+rVV10": 125.0, "optB88-vdW": 0.0, "RPBE": 0.0}, {"member": "Rh(111)", "note": "With shared crowding, 75 K. The precursor's own deposition leaves 75 K of rev-vdW-DF2's window if its carbon can also become graphite with no barrier. At 350 °C rev-vdW-DF2 favours solid C after Rh(cod)Cp, by 1.00 eV an atom. The model keeps such atoms on top, for another dose to remove, so a real film may be less pure, or that solid. The precursor's carbon has no sink in the model's main runs, so any that stays shuts the face, and limits the growth by assumption. A lack of deposition by the precursor alone, or a window's upper end, is therefore no sign that it's stable. In the other limit, if its carbon can also become graphite with no barrier, which may be too easy, the precursor alone first goes on depositing at 375 °C in rev-vdW-DF2. Only bare C atoms and chains become graphite, so any other fragments can jam the face, and delay that by over 100 K. At 175 to 225 °C in r²SCAN+rVV10 the cycles don't settle, but swing, and their mean is given. Such swings need the model's uniform layer, and may not be real.", "rev-vdW-DF2": 125.0, "r²SCAN+rVV10": 200.0, "optB88-vdW": 100.0, "RPBE": 0.0}, {"member": "Rh(211)", "note": "With shared crowding, 0 K. The precursor's own deposition leaves 0 K of rev-vdW-DF2's window if its carbon can also become graphite with no barrier. At 375 °C rev-vdW-DF2 favours solid C after Rh(cod)Cp, by 1.00 eV an atom. The model keeps such atoms on top, for another dose to remove, so a real film may be less pure, or that solid. In the model all sites are alike, and each fragment and top has the best place that was found, so on this face every site can act as the step's edge, and the terraces have no paths of their own. As the precursor lands, a ligand already lets go of much of its hold on the metal, so its binding includes that, and its first barriers aren't those of the whole molecule. Whether a search finds such a form is partly chance, and can make similar precursors' binding differ by over 2 eV. The precursor's carbon has no sink in the model's main runs, so any that stays shuts the face, and limits the growth by assumption. A lack of deposition by the precursor alone, or a window's upper end, is therefore no sign that it's stable. In the other limit, if its carbon can also become graphite with no barrier, which may be too easy, the precursor alone first goes on depositing at 300 °C in rev-vdW-DF2. Only bare C atoms and chains become graphite, so any other fragments can jam the face, and delay that by over 100 K. At 325 °C in rev-vdW-DF2; 300 °C in optB88-vdW the cycles don't settle, but swing, and their mean is given. Such swings need the model's uniform layer, and may not be real.", "rev-vdW-DF2": 75.0, "r²SCAN+rVV10": 100.0, "optB88-vdW": 125.0, "RPBE": 0.0}], "agreement": {"margin": 25.0, "all methods but RPBE": {"on_each_member's_sign": {"agree": 2, "disagree": 0, "too_close_to_tell": 1}, "on_each_pair's_order": {"agree": 1, "disagree": 0, "too_close_to_tell": 2}}, "all methods": {"on_each_member's_sign": {"agree": 0, "disagree": 0, "too_close_to_tell": 3}, "on_each_pair's_order": {"agree": 0, "disagree": 0, "too_close_to_tell": 3}}, "r²SCAN+rVV10 against rev-vdW-DF2": {"on_each_member's_sign": {"agree": 2, "disagree": 0, "too_close_to_tell": 1}, "on_each_pair's_order": {"agree": 2, "disagree": 0, "too_close_to_tell": 1}, "mean_difference": 75.0, "mean_absolute_difference_as_percent_of_the_mean_size": 112.5, "mean_absolute_difference_in_changes_between_members_as_percent_of_their_mean_size": 80.0}, "optB88-vdW against rev-vdW-DF2": {"on_each_member's_sign": {"agree": 2, "disagree": 0, "too_close_to_tell": 1}, "on_each_pair's_order": {"agree": 2, "disagree": 0, "too_close_to_tell": 1}, "mean_difference": 8.33, "mean_absolute_difference_as_percent_of_the_mean_size": 37.5, "mean_absolute_difference_in_changes_between_members_as_percent_of_their_mean_size": 60.0}, "RPBE against rev-vdW-DF2": {"on_each_member's_sign": {"agree": 0, "disagree": 0, "too_close_to_tell": 3}, "on_each_pair's_order": {"agree": 0, "disagree": 0, "too_close_to_tell": 3}, "mean_difference": -66.7, "mean_absolute_difference_as_percent_of_the_mean_size": 100.0, "mean_absolute_difference_in_changes_between_members_as_percent_of_their_mean_size": 100.0}}}]}